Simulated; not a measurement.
{"formula": "Ca2TiO4", "space_group": "Pnma", "property": "Bader charges", "method": {"name": "r²SCAN, with Bader's analysis of the density", "program": "our DFT code", "known_error": "In our tests on over 100 crystals, our DFT code's and VASP's mean charges of an element differed by 0.01 e in the median, and by about 0.3 e at most, in perchlorates, where our DFT code's match a calculation with all the electrons."}, "notes": ["A Bader charge is not an oxidation state: in a salt it's usually smaller, and in an alloy it also counts how the atoms share the space.", "Our own script averages the atoms' charges, and gives any maximum of the density on a bond between two like atoms of a non-metal or metalloid to those atoms.", "The remaining notes are on the crystal's structure and ground state.", "In a wide-gap oxide of Ti, V, Nb, Ta, Mo or W, the gap in r²SCAN is typically 0 to 15% below the measured edge of absorption, by our tests."], "values": {"mean_charges_e": {"Ca": 1.6, "Ti": 2.18, "O": -1.34}, "mean_basin_volumes_Å3": {"Ca": 12.2, "Ti": 8.5, "O": 17.6}}, "structure": {"cell": {"a": 11.356, "b": 6.754, "c": 5.39}, "sites": [["Ca", "4a", 0, 0, 0], ["Ca", "4c", 0.2223, 0.25, 0.4929], ["Ti", "4c", 0.4038, 0.25, 0.9351], ["O", "4c", 0.0479, 0.25, 0.7152], ["O", "4c", 0.4071, 0.25, 0.2755], ["O", "8d", 0.1633, 0.5397, 0.2802]], "relaxed_in": "r²SCAN", "starting_structure": "a guess, made by putting other elements into another crystal's structure, and relaxing or resizing it with learned potentials"}, "ground_state": {"method": "r²SCAN", "program": "our DFT code", "energy_above_hull_meV_per_atom": 0, "magnetic_order": "none"}, "run_times": {"this_property": ["Our DFT code, r²SCAN single point with Bader charges (28 atoms, 108 k-points): 18 s on 16 vCPUs (Intel Xeon)."]}}